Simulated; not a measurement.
{"reaction": "Al(CH3CH(CH3)O)(CH3)2 + SiCl(CH3)3 → Al(CH3CH(CH3)O)(CH3)Cl + Si(CH3)4", "what": "Exchange of ligands in the gas: CH3 on Al changes places with Cl on the Si of SiCl(CH3)3.", "abbreviations": {"CH3CH(CH3)O": "isopropoxide"}, "about": "One reaction of two uncharged molecules in the gas. The first is a precursor for atomic layer or chemical vapour deposition, a fragment of one or the product of its earlier exchanges, and the other a co-reactant, etchant, by-product or radical that it may meet. Such reactions run where doses overlap, and are only analogues of those on a surface. The reaction was listed by rule, so the same pair may react faster in another way, and its molecules may never have been made. Each is taken as a monomer, though some, such as BH3 and many of Al's, dimerise. Formulas show which atoms are joined, and no multiple bonds.", "method": {"program": "PySCF 2.15.1, in Gaussian basis sets with density fitting. Elements beyond Kr have scalar-relativistic core potentials, and lighter ones no relativity.", "search": "The learned potential OrbMol-v2 searched each molecule's shapes, conformers and spins. It sought the path from random guesses with the bonds half made, and by drawing the free molecules together, and followed each saddle down on both sides. Isomers of one complex are taken to interconvert freely.", "structures": "The lowest few forms of each molecule and the lowest path's saddles were relaxed in ωB97X-D3(BJ), in def2-TZVP with def2-SVP on C and H. So were that path's intermediates, and the reactants' complex and the deepest one where the potential binds them by over 34 kJ/mol, in one whole spin. That functional also gave the harmonic vibrations (by finite differences), the dipoles, the Mayer bond orders and the Hirshfeld charges, whose free atoms are spherical, spin-restricted Hartree–Fock ones.", "energies": "Single points on those structures in def2-TZVPD, with no counterpoise correction. ωB97M-V is the main method, and each molecule has the spin that is lowest in it. Open shells are unrestricted, and so is a singlet saddle, pair's complex or molecule with a partly filled d shell, where ωB97X-D3(BJ) finds that lower. Those states were tested for stability only in that functional, from which the others start. The d⁰ molecules of Cr, Ru and Os were tested too, unless a doubt says otherwise, but are taken as open shells only where all four functionals prefer that by 8 kJ/mol or more, since exact exchange favours it. Other singlet molecules are restricted and untested. r²SCAN has no exact exchange, and usually puts barriers too low. Spin–orbit coupling is left out, but for the levels of free O, OH and halogen atoms, which are from separate first-order PBE0 runs in our DFT code.", "CCSD(T)": "On restricted Hartree–Fock orbitals with a frozen core, in def2-TZVPP, plus MP2's change on going to def2-QZVPP. It isn't extrapolated to a complete basis. Transition metals' outer s and p shells, and the d shells of Ga to Br and In to I, are correlated in these valence bases with no counterpoise correction, which overbinds their saddles and complexes (by up to 26 kJ/mol, or 39%, in a few tests in MP2).", "thermal_terms": "Ideal gases at 1 bar, of rigid rotors with unscaled harmonic vibrations, each in one conformer. The entropy of modes under about 100 cm⁻¹ is damped by Grimme's formula. All the methods share these terms.", "rates": "Transition-state theory from the free reactants over each saddle, with Eckart's tunnelling. That is in series with their meeting, as hard spheres 5 Å across, and with the products' parting, by detailed balance with such a meeting (or for a single product, with its falling apart at kT/h). They're forward rates, in the limit of high pressure, with any complex in a steady state. An error of 10 kJ/mol changes one eightfold at 300 °C. The shared entropies' error can be tenfold too, and isn't in the spread."}, "known_errors": ["Against measurements on small molecules, ωB97M-V missed three of our five marks. Its reaction enthalpies are off by 7 kJ/mol on average (8%) in 27 cases with no transition metal, which passed, and by 20 (24%) in 14 with one, which missed. Its 16 rates of abstraction are off threefold on average, which passed. Its 12 other rates are off twentyfold, and their changes between like cases by 106%, which missed. The worst are its only two of transition metals: Ti(NMe2)4 with NH3 is ten million times too slow, for no known reason, and Fe(CO)4 with H2, which changes spin, 20,000 times too fast. Its 20 activation energies are off by 7 kJ/mol (42%), which missed. In that order CCSD(T), which lacks that Ti case, is off by 6%, 16%, elevenfold, eightfold and 21%. Four more cases have no calculated rate. Nearly all the rates are of silanes and germanes, and none is of Mo, W, Ru, Rh or Ir, nor of an exchange between centres, a silylation, an addition to an oxo or a transfer of O.", "In 47 random cases with a rate, most of them small, a separate search from other random starts gave one over ten times higher in 1 (2%), by 300,000 times, and over ten times lower in 2.", "DFT refines only the potential's lowest saddle for a stage, unless that fails. "], "molecules": {"Al(CH3CH(CH3)O)(CH3)2": {"spin": "singlet", "reacting_bonds": ["Al–C 1.95 Å, order 1.08"], "charges_e": ["Al +0.61"], "dipole_D": 0.99, "symmetry_number": 1}, "SiCl(CH3)3": {"spin": "singlet", "reacting_bonds": ["Si–Cl 2.08 Å, order 1.09"], "charges_e": ["Si +0.39"], "dipole_D": 2.32, "symmetry_number": 3}, "Al(CH3CH(CH3)O)(CH3)Cl": {"spin": "singlet", "reacting_bonds": ["Al–Cl 2.11 Å, order 1.14"], "charges_e": ["Al +0.60"], "dipole_D": 1.15, "symmetry_number": 1}, "Si(CH3)4": {"spin": "singlet", "reacting_bonds": ["Si–C 1.88 Å, order 1.12"], "charges_e": ["Si +0.39"], "dipole_D": 0.0, "symmetry_number": 12}}, "reaction_enthalpy_at_298_K_kJ_mol": {"ωB97M-V": -53.0, "PW6B95-D3(BJ)": -54.3, "PBE0-D3(BJ)": -53.5, "r²SCAN-D4": -54.3, "CCSD(T)": -55.9, "range": "2.9 kJ/mol, 5% of their mean size", "signs": "agree"}, "of_which_zero_point_kJ_mol": 4.2, "reaction_entropy_at_298_K_J_mol_K": -36.4, "ωB97M-V_reaction_free_energy_at_1_bar_kJ_mol": {"100 °C": -39.7, "200 °C": -36.5, "300 °C": -33.4, "400 °C": -30.2}, "paths": [{"whole_spin": "singlet", "tries": 208, "path": "The lowest found. A lower one may exist.", "stages": [{"saddle_between": "the reactants' complex and the products' complex, by descents on the potential, whose saddle is like this one", "imaginary_mode_cm-1": "235i", "enthalpy_over_the_free_reactants_at_298_K_kJ_mol": {"ωB97M-V": 80.0, "PW6B95-D3(BJ)": 72.3, "PBE0-D3(BJ)": 78.7, "r²SCAN-D4": 78.7, "range": "7.7 kJ/mol, 10% of their mean size", "signs": "agree"}, "of_which_zero_point_kJ_mol": 7.0, "entropy_at_298_K_J_mol_K": -206.9, "parting": ["Al–C 2.02 Å, order 0.79", "Si–Cl 2.54 Å, order 0.45"], "forming": ["Al–Cl 2.25 Å, order 0.70", "Si–C 2.55 Å, order 0.34"], "charge_on_the_first_reactants_atoms_e": -0.09, "structure_Å": "Al 0.00 0.00 0.00; C 1.71 -0.04 -1.07; H 2.09 0.20 -2.07; H 2.14 0.76 -0.44; H 2.17 -0.99 -0.78; C 0.25 0.53 1.86; H -0.70 0.55 2.41; H 0.92 -0.17 2.39; H 0.70 1.54 1.94; C -3.15 -1.00 0.38; H -2.84 -0.08 0.91; H -3.48 -0.70 -0.63; H -4.00 -1.43 0.92; C -1.99 -1.99 0.29; H -1.68 -2.25 1.32; C -2.40 -3.28 -0.42; H -1.55 -3.98 -0.47; H -3.22 -3.78 0.11; H -2.73 -3.07 -1.45; O -0.88 -1.44 -0.39; C 0.67 -1.85 -3.10; H 1.77 -1.83 -3.15; H 0.28 -2.25 -4.05; H 0.35 -2.53 -2.29; Si -0.10 -0.17 -2.86; C 0.71 1.15 -3.91; H -0.06 1.65 -4.52; H 1.20 1.92 -3.31; H 1.45 0.70 -4.58; C -1.89 -0.41 -3.36; H -1.89 -0.92 -4.34; H -2.44 0.53 -3.45; H -2.41 -1.06 -2.64; Cl -0.98 1.59 -1.25"}], "lowest_complexes_found": [{"what": "the reactants' complex", "enthalpy_over_the_free_reactants_at_298_K_kJ_mol": {"ωB97M-V": -38.7, "PW6B95-D3(BJ)": -39.6, "PBE0-D3(BJ)": -39.3, "r²SCAN-D4": -37.2, "range": "2.4 kJ/mol, 6% of their mean size", "signs": "agree"}, "entropy_at_298_K_J_mol_K": -182.5, "parting": ["Al–C 1.96 Å, order 1.08", "Si–Cl 2.13 Å, order 0.89"], "forming": ["Al–Cl 2.58 Å, order 0.30", "Si–C 3.94 Å, order 0.00"], "charge_on_the_first_reactants_atoms_e": -0.23}]}], "rates": {"°C": [100, 200, 300, 400], "log10_rate_constant_cm3_per_molecule_and_s": {"ωB97M-V": [-28.4, -25.9, -24.3, -23.1], "PW6B95-D3(BJ)": [-27.4, -25.1, -23.6, -22.5], "PBE0-D3(BJ)": [-28.3, -25.8, -24.1, -23.0], "r²SCAN-D4": [-28.3, -25.8, -24.1, -23.0], "range": [1.0, 0.8, 0.7, 0.6]}, "ωB97M-V_log10_chance_per_collision": [-18.9, -16.4, -14.8, -13.7], "ωB97M-V_limited_at_300_°C_by": "a saddle", "ωB97M-V_tunnelling_factor_at_the_highest_saddle": [1.0, 1.0, 1.0, 1.0]}, "run_times": ["search over shapes, conformers and spins, with the learned potential OrbMol-v2, 4 runs (14 to 20 atoms): 29 to 94 s each on 4 vCPUs (AMD EPYC).", "ωB97X-D3(BJ) relaxations and vibrations, and single points in four functionals, in PySCF, 4 runs (14 to 20 atoms): 279 to 980 s each on 8 vCPUs (AMD EPYC, Intel Xeon).", "search for a reaction's path, with the learned potential OrbMol-v2, 2 runs (34 atoms): 2,233 to 2,373 s each on 16 vCPUs (AMD EPYC).", "ωB97X-D3(BJ) saddle search and vibrations, and single points in four functionals, in PySCF (34 atoms): 4,336 s on 16 vCPUs (AMD EPYC).", "ωB97X-D3(BJ) relaxation of a complex, its vibrations, and single points in four functionals, in PySCF (34 atoms): 3,603 s on 16 vCPUs (AMD EPYC).", "CCSD(T) in a triple-zeta basis, and MP2 in that and a quadruple-zeta one, in PySCF, 4 runs (14 to 20 atoms): 504 to 2,099 s each on 16 vCPUs (AMD EPYC, Intel Xeon)."]}